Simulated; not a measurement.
{"series": "Thermal ALD from Ru(EtCp)(dmpd) and NH3", "what_changes": "the film or its face", "about": "These values are gathered from the members' own records, and the series may have further members that aren't given here. A pair of members is compared in the methods that have both. The methods disagree on it if two put it in opposite orders, each by more than any stated margin, and it's otherwise too close to tell if one is within that margin. Signs are counted likewise. A percentage is null where the mean size is within the margin. Agreement between methods doesn't show that they're right.", "quantities": [{"quantity": "the lowest temperature at which the film grows, limited or not, in K", "methods_and_checks": ["Our own mean-field simulations of thermal ALD on one face of the film, every 25 °C from 50 to 650 °C, with rate constants from plane-wave DFT: rev-vdW-DF2's structures and vibrations, and each functional's single points. Doses are 10 Pa of the precursor for 2 s and 100 Pa of each co-reactant for 10 s. optB88-vdW is close kin to rev-vdW-DF2, and RPBE has no dispersion, which can give a molecule a false barrier to landing. The model has only the film's own surface and buries free carbon only where a quantity says so, so it can miss the decomposition that ends a real window. It assumes that by-products never return, so that an uphill cycle can run, that a dose of Si or B limits itself, and that just one layer of a compound film can react in a cycle, and mixes freely. It also assumes that H and a co-reactant's own species don't crowd the precursor's, though in DFT's layers they do. Many windows rest on that, so a note gives rev-vdW-DF2's value with shared crowding where it differs. Each cycle has its own list of steps, whose choice can change a carbon-bearing precursor's growth hundreds of times, and decide whether there is any. A full layer can jam, since a step's products need their whole size in it, which can give a false lack of growth. Growth can be very sensitive to those sizes: making one residue 7% smaller cut one cycle's a hundredfold, and giving fragments that differ only in H their own sizes, in place of one, moved some onsets by over 200 K, in several functionals alike. Growth counts as the film's where it's near its composition, the precursor doesn't go on depositing with its residues, and no one foreign solid stays favoured, with over one atom a nm² of its foreign elements on the face, through all the doses (in unlimited growth, the precursor's) of the last cycle, or of most of the last ones where they swing. One usually is after some dose, so a real film may be impure. Growth doesn't count as self-limited where a longer dose of the precursor, or of a co-reactant with Al or Zn, was found to raise the deposit steeply, to several layers. All four functionals put every checked deposition from a halide, a carbonyl or RuO4 too far uphill, by about half of its enthalpy's mean size, so a lack of growth, or etching, may be false even where they agree. This model missed our pass mark against published processes (70% of each outcome right, and temperatures within 50 K, better than guessing their median and 75% in order). So did an earlier version, whose cases guided its changes. It ran at its own doses, on flat faces, and is fitted to no case, but wasn't built blind to any. Growth counted, self-limited or not, at any temperature that the paper tried, unless one foreign solid stayed favoured. The figures are rev-vdW-DF2's. Its new cases are too few for a pass. Of 6 processes that grew the metal, it grew it in 3, but all of those are just old cases with one more dose. In 6 that grew an oxide or a nitride, it grew no metal, but nothing else either. For 7 precursors, its temperatures of decomposition were a mean 219 K from the published ones (42% of the absolute temperature; +162 K with its sign), or 120 K (23%; +40 K) if their carbon can become graphite, against 85 K for guessing their median. Many of the published ones are only upper bounds, and one is disputed. On the old cases, which are no test of the changes, it grew the metal in 19 of the 24 that did (RPBE in 4, and rev-vdW-DF2 in 2 if every adsorbate crowds every other), and wrongly in 3 of the 11 that didn't. It was off by 78 K (16%; +58 K) in 18 lowest reported temperatures of growth, against 47 K for guessing, and by 267 K (50%; +255 K) in 8 of decomposition, or 126 K (24%; +37 K) with graphite, against 86 K. Temperatures outside 50 to 650 °C count as those ends, and without graphite 9 of the 15 precursors didn't decompose below 650 °C. Most of the processes that grew the metal burn the ligands of Ru, Rh or Ir, and none confirms the model's growth from a chloride, or of a silicide or an aluminide. The model also missed our pass mark on published processes for Co, Cu, Ni, Pt, W and four nitrides, with no silicide or aluminide among them. They were listed beforehand, but the model was then changed after runs on closely related cycles, and a few weren't calculated. In rev-vdW-DF2 it grew the metal in 13 of 15 that did (7 if every adsorbate crowds every other, and 4 in RPBE), though two of those were only a Cu precursor's own decomposition. The count stayed at 13 until more of nitrogen's steps were added, which made it 14, but that came after these results had been seen, so the gain is no test. It grew the metal in just 2 of 12 more that had been set aside as poorer tests. It grew a conducting nitride in 2 of 10 that did, and only from 450 °C. Of 28 that gave an oxide, another nitride or nothing, it wrongly grew the conductor in 11 (4 with that crowding), and nothing in 14. With O₂ or O₃ as the only co-reactant, all 12 processes of Co, Cu, Ni and W really gave oxides, but it gave the metal in 7. It was off by a mean 122 K (23% of the absolute temperature; +89 K with its sign) in 11 lowest reported temperatures of growth, most of all on the nitrides, against 79 K for guessing their median. In 11 temperatures of decomposition, many only bounds and none on Cu or Ni, it was off by 264 K (51%; +264 K), or 135 K (26%; +84 K) with graphite, against 66 K. Those figures count as 650 °C the 2 that didn't grow below that, and the 7 that didn't decompose (1 with graphite)."], "members": [{"member": "Ru(0001)", "note": "None up to 923 K in RPBE. With shared crowding, none. The cycles already deposit from 748 K in r²SCAN+rVV10 (solid C) and 648 K in optB88-vdW (solid C), and only the favouring of that solid keeps this from counting. How much of it would form wasn't calculated. At 450 °C rev-vdW-DF2 favours solid C after Ru(EtCp)(dmpd), by 0.80 eV an atom. The model keeps such atoms on top, for another dose to remove, so a real film may be less pure, or that solid. The precursor's carbon has no sink in the model's main runs, so any that stays shuts the face, and limits the growth by assumption. A lack of deposition by the precursor alone, or a window's upper end, is therefore no sign that it's stable. In the other limit, if its carbon can also become graphite with no barrier, which may be too easy, the precursor alone first goes on depositing at 250 °C in rev-vdW-DF2. Only bare C atoms and chains become graphite, so any other fragments can jam the face, and delay that by over 100 K.", "rev-vdW-DF2": 723.0, "r²SCAN+rVV10": 773.0, "optB88-vdW": 698.0}, {"member": "Ru(10-11)", "note": "None up to 923 K in RPBE. The cycles already deposit from 623 K in rev-vdW-DF2 (solid C) and 648 K in r²SCAN+rVV10 (solid C), and only the favouring of that solid keeps this from counting. How much of it would form wasn't calculated. At 400 °C rev-vdW-DF2 favours solid C after Ru(EtCp)(dmpd), by 0.47 eV an atom. The model keeps such atoms on top, for another dose to remove, so a real film may be less pure, or that solid. The precursor's carbon has no sink in the model's main runs, so any that stays shuts the face, and limits the growth by assumption. A lack of deposition by the precursor alone, or a window's upper end, is therefore no sign that it's stable. In the other limit, if its carbon can also become graphite with no barrier, which may be too easy, the precursor alone first goes on depositing at 300 °C in rev-vdW-DF2. Only bare C atoms and chains become graphite, so any other fragments can jam the face, and delay that by over 100 K.", "rev-vdW-DF2": 673.0, "r²SCAN+rVV10": 698.0, "optB88-vdW": 823.0}, {"member": "Ru(10-15)", "note": "With shared crowding, 898 K. The cycles already deposit from 748 K in rev-vdW-DF2 (solid C) and 723 K in optB88-vdW (solid C), and only the favouring of that solid keeps this from counting. How much of it would form wasn't calculated. In the model all sites are alike, and each fragment and top has the best place that was found, so on this face every site can act as the step's edge, and the terraces have no paths of their own. As the precursor lands, a ligand already lets go of much of its hold on the metal, so its binding includes that, and its first barriers aren't those of the whole molecule. Whether a search finds such a form is partly chance, and can make similar precursors' binding differ by over 2 eV. The precursor's carbon has no sink in the model's main runs, so any that stays shuts the face, and limits the growth by assumption. A lack of deposition by the precursor alone, or a window's upper end, is therefore no sign that it's stable. In the other limit, if its carbon can also become graphite with no barrier, which may be too easy, the precursor alone first goes on depositing at 275 °C in rev-vdW-DF2. Only bare C atoms and chains become graphite, so any other fragments can jam the face, and delay that by over 100 K.", "rev-vdW-DF2": 773.0, "r²SCAN+rVV10": 773.0, "optB88-vdW": 748.0, "RPBE": 698.0}], "agreement": {"margin": 25.0, "all methods but RPBE": {"on_each_member's_sign": {"agree": 3, "disagree": 0}, "on_each_pair's_order": {"agree": 0, "disagree": 2, "too_close_to_tell": 1}}, "all methods": {"on_each_member's_sign": {"agree": 3, "disagree": 0}, "on_each_pair's_order": {"agree": 0, "disagree": 2, "too_close_to_tell": 1}}, "r²SCAN+rVV10 against rev-vdW-DF2": {"on_each_member's_sign": {"agree": 3, "disagree": 0}, "on_each_pair's_order": {"agree": 2, "disagree": 0, "too_close_to_tell": 1}, "mean_difference": 25.0, "mean_absolute_difference_as_percent_of_the_mean_size": 3.5, "mean_absolute_difference_in_changes_between_members_as_percent_of_their_mean_size": 50.0}, "optB88-vdW against rev-vdW-DF2": {"on_each_member's_sign": {"agree": 3, "disagree": 0}, "on_each_pair's_order": {"agree": 1, "disagree": 2}, "mean_difference": 33.3, "mean_absolute_difference_as_percent_of_the_mean_size": 9.2, "mean_absolute_difference_in_changes_between_members_as_percent_of_their_mean_size": 175.0}}}, {"quantity": "the lowest temperature at which one dose of the precursor by itself leaves a C atom a nm² in broken ligands, in K", "methods_and_checks": ["Our own mean-field simulations of thermal ALD on one face of the film, every 25 °C from 50 to 650 °C, with rate constants from plane-wave DFT: rev-vdW-DF2's structures and vibrations, and each functional's single points. Doses are 10 Pa of the precursor for 2 s and 100 Pa of each co-reactant for 10 s. optB88-vdW is close kin to rev-vdW-DF2, and RPBE has no dispersion, which can give a molecule a false barrier to landing. The model has only the film's own surface and buries free carbon only where a quantity says so, so it can miss the decomposition that ends a real window. It assumes that by-products never return, so that an uphill cycle can run, that a dose of Si or B limits itself, and that just one layer of a compound film can react in a cycle, and mixes freely. It also assumes that H and a co-reactant's own species don't crowd the precursor's, though in DFT's layers they do. Many windows rest on that, so a note gives rev-vdW-DF2's value with shared crowding where it differs. Each cycle has its own list of steps, whose choice can change a carbon-bearing precursor's growth hundreds of times, and decide whether there is any. A full layer can jam, since a step's products need their whole size in it, which can give a false lack of growth. Growth can be very sensitive to those sizes: making one residue 7% smaller cut one cycle's a hundredfold, and giving fragments that differ only in H their own sizes, in place of one, moved some onsets by over 200 K, in several functionals alike. Growth counts as the film's where it's near its composition, the precursor doesn't go on depositing with its residues, and no one foreign solid stays favoured, with over one atom a nm² of its foreign elements on the face, through all the doses (in unlimited growth, the precursor's) of the last cycle, or of most of the last ones where they swing. One usually is after some dose, so a real film may be impure. Growth doesn't count as self-limited where a longer dose of the precursor, or of a co-reactant with Al or Zn, was found to raise the deposit steeply, to several layers. All four functionals put every checked deposition from a halide, a carbonyl or RuO4 too far uphill, by about half of its enthalpy's mean size, so a lack of growth, or etching, may be false even where they agree. This model missed our pass mark against published processes (70% of each outcome right, and temperatures within 50 K, better than guessing their median and 75% in order). So did an earlier version, whose cases guided its changes. It ran at its own doses, on flat faces, and is fitted to no case, but wasn't built blind to any. Growth counted, self-limited or not, at any temperature that the paper tried, unless one foreign solid stayed favoured. The figures are rev-vdW-DF2's. Its new cases are too few for a pass. Of 6 processes that grew the metal, it grew it in 3, but all of those are just old cases with one more dose. In 6 that grew an oxide or a nitride, it grew no metal, but nothing else either. For 7 precursors, its temperatures of decomposition were a mean 219 K from the published ones (42% of the absolute temperature; +162 K with its sign), or 120 K (23%; +40 K) if their carbon can become graphite, against 85 K for guessing their median. Many of the published ones are only upper bounds, and one is disputed. On the old cases, which are no test of the changes, it grew the metal in 19 of the 24 that did (RPBE in 4, and rev-vdW-DF2 in 2 if every adsorbate crowds every other), and wrongly in 3 of the 11 that didn't. It was off by 78 K (16%; +58 K) in 18 lowest reported temperatures of growth, against 47 K for guessing, and by 267 K (50%; +255 K) in 8 of decomposition, or 126 K (24%; +37 K) with graphite, against 86 K. Temperatures outside 50 to 650 °C count as those ends, and without graphite 9 of the 15 precursors didn't decompose below 650 °C. Most of the processes that grew the metal burn the ligands of Ru, Rh or Ir, and none confirms the model's growth from a chloride, or of a silicide or an aluminide. The model also missed our pass mark on published processes for Co, Cu, Ni, Pt, W and four nitrides, with no silicide or aluminide among them. They were listed beforehand, but the model was then changed after runs on closely related cycles, and a few weren't calculated. In rev-vdW-DF2 it grew the metal in 13 of 15 that did (7 if every adsorbate crowds every other, and 4 in RPBE), though two of those were only a Cu precursor's own decomposition. The count stayed at 13 until more of nitrogen's steps were added, which made it 14, but that came after these results had been seen, so the gain is no test. It grew the metal in just 2 of 12 more that had been set aside as poorer tests. It grew a conducting nitride in 2 of 10 that did, and only from 450 °C. Of 28 that gave an oxide, another nitride or nothing, it wrongly grew the conductor in 11 (4 with that crowding), and nothing in 14. With O₂ or O₃ as the only co-reactant, all 12 processes of Co, Cu, Ni and W really gave oxides, but it gave the metal in 7. It was off by a mean 122 K (23% of the absolute temperature; +89 K with its sign) in 11 lowest reported temperatures of growth, most of all on the nitrides, against 79 K for guessing their median. In 11 temperatures of decomposition, many only bounds and none on Cu or Ni, it was off by 264 K (51%; +264 K), or 135 K (26%; +84 K) with graphite, against 66 K. Those figures count as 650 °C the 2 that didn't grow below that, and the 7 that didn't decompose (1 with graphite)."], "members": [{"member": "Ru(0001)", "note": "None up to 923 K in RPBE. Perhaps lower in rev-vdW-DF2, r²SCAN+rVV10 and optB88-vdW. The precursor's carbon has no sink in the model's main runs, so any that stays shuts the face, and limits the growth by assumption. A lack of deposition by the precursor alone, or a window's upper end, is therefore no sign that it's stable. In the other limit, if its carbon can also become graphite with no barrier, which may be too easy, the precursor alone first goes on depositing at 250 °C in rev-vdW-DF2. Only bare C atoms and chains become graphite, so any other fragments can jam the face, and delay that by over 100 K.", "rev-vdW-DF2": 323.0, "r²SCAN+rVV10": 323.0, "optB88-vdW": 323.0}, {"member": "Ru(10-11)", "note": "None up to 923 K in RPBE. Perhaps lower in rev-vdW-DF2, r²SCAN+rVV10 and optB88-vdW. The precursor's carbon has no sink in the model's main runs, so any that stays shuts the face, and limits the growth by assumption. A lack of deposition by the precursor alone, or a window's upper end, is therefore no sign that it's stable. In the other limit, if its carbon can also become graphite with no barrier, which may be too easy, the precursor alone first goes on depositing at 300 °C in rev-vdW-DF2. Only bare C atoms and chains become graphite, so any other fragments can jam the face, and delay that by over 100 K.", "rev-vdW-DF2": 323.0, "r²SCAN+rVV10": 323.0, "optB88-vdW": 323.0}, {"member": "Ru(10-15)", "note": "Perhaps lower in rev-vdW-DF2, r²SCAN+rVV10, optB88-vdW and RPBE. In the model all sites are alike, and each fragment and top has the best place that was found, so on this face every site can act as the step's edge, and the terraces have no paths of their own. As the precursor lands, a ligand already lets go of much of its hold on the metal, so its binding includes that, and its first barriers aren't those of the whole molecule. Whether a search finds such a form is partly chance, and can make similar precursors' binding differ by over 2 eV. The precursor's carbon has no sink in the model's main runs, so any that stays shuts the face, and limits the growth by assumption. A lack of deposition by the precursor alone, or a window's upper end, is therefore no sign that it's stable. In the other limit, if its carbon can also become graphite with no barrier, which may be too easy, the precursor alone first goes on depositing at 275 °C in rev-vdW-DF2. Only bare C atoms and chains become graphite, so any other fragments can jam the face, and delay that by over 100 K.", "rev-vdW-DF2": 323.0, "r²SCAN+rVV10": 323.0, "optB88-vdW": 323.0, "RPBE": 323.0}], "agreement": {"margin": 25.0, "all methods but RPBE": {"on_each_member's_sign": {"agree": 3, "disagree": 0}, "on_each_pair's_order": {"agree": 0, "disagree": 0, "too_close_to_tell": 3}}, "all methods": {"on_each_member's_sign": {"agree": 3, "disagree": 0}, "on_each_pair's_order": {"agree": 0, "disagree": 0, "too_close_to_tell": 3}}, "r²SCAN+rVV10 against rev-vdW-DF2": {"on_each_member's_sign": {"agree": 3, "disagree": 0}, "on_each_pair's_order": {"agree": 0, "disagree": 0, "too_close_to_tell": 3}, "mean_difference": 0.0, "mean_absolute_difference_as_percent_of_the_mean_size": 0.0, "mean_absolute_difference_in_changes_between_members_as_percent_of_their_mean_size": null}, "optB88-vdW against rev-vdW-DF2": {"on_each_member's_sign": {"agree": 3, "disagree": 0}, "on_each_pair's_order": {"agree": 0, "disagree": 0, "too_close_to_tell": 3}, "mean_difference": 0.0, "mean_absolute_difference_as_percent_of_the_mean_size": 0.0, "mean_absolute_difference_in_changes_between_members_as_percent_of_their_mean_size": null}}}, {"quantity": "the lowest temperature at which the precursor by itself goes on depositing if its carbon can also become graphite with no barrier, in K", "methods_and_checks": ["Our own mean-field simulations of thermal ALD on one face of the film, every 25 °C from 50 to 650 °C, with rate constants from plane-wave DFT: rev-vdW-DF2's structures and vibrations, and each functional's single points. Doses are 10 Pa of the precursor for 2 s and 100 Pa of each co-reactant for 10 s. optB88-vdW is close kin to rev-vdW-DF2, and RPBE has no dispersion, which can give a molecule a false barrier to landing. The model has only the film's own surface and buries free carbon only where a quantity says so, so it can miss the decomposition that ends a real window. It assumes that by-products never return, so that an uphill cycle can run, that a dose of Si or B limits itself, and that just one layer of a compound film can react in a cycle, and mixes freely. It also assumes that H and a co-reactant's own species don't crowd the precursor's, though in DFT's layers they do. Many windows rest on that, so a note gives rev-vdW-DF2's value with shared crowding where it differs. Each cycle has its own list of steps, whose choice can change a carbon-bearing precursor's growth hundreds of times, and decide whether there is any. A full layer can jam, since a step's products need their whole size in it, which can give a false lack of growth. Growth can be very sensitive to those sizes: making one residue 7% smaller cut one cycle's a hundredfold, and giving fragments that differ only in H their own sizes, in place of one, moved some onsets by over 200 K, in several functionals alike. Growth counts as the film's where it's near its composition, the precursor doesn't go on depositing with its residues, and no one foreign solid stays favoured, with over one atom a nm² of its foreign elements on the face, through all the doses (in unlimited growth, the precursor's) of the last cycle, or of most of the last ones where they swing. One usually is after some dose, so a real film may be impure. Growth doesn't count as self-limited where a longer dose of the precursor, or of a co-reactant with Al or Zn, was found to raise the deposit steeply, to several layers. All four functionals put every checked deposition from a halide, a carbonyl or RuO4 too far uphill, by about half of its enthalpy's mean size, so a lack of growth, or etching, may be false even where they agree. This model missed our pass mark against published processes (70% of each outcome right, and temperatures within 50 K, better than guessing their median and 75% in order). So did an earlier version, whose cases guided its changes. It ran at its own doses, on flat faces, and is fitted to no case, but wasn't built blind to any. Growth counted, self-limited or not, at any temperature that the paper tried, unless one foreign solid stayed favoured. The figures are rev-vdW-DF2's. Its new cases are too few for a pass. Of 6 processes that grew the metal, it grew it in 3, but all of those are just old cases with one more dose. In 6 that grew an oxide or a nitride, it grew no metal, but nothing else either. For 7 precursors, its temperatures of decomposition were a mean 219 K from the published ones (42% of the absolute temperature; +162 K with its sign), or 120 K (23%; +40 K) if their carbon can become graphite, against 85 K for guessing their median. Many of the published ones are only upper bounds, and one is disputed. On the old cases, which are no test of the changes, it grew the metal in 19 of the 24 that did (RPBE in 4, and rev-vdW-DF2 in 2 if every adsorbate crowds every other), and wrongly in 3 of the 11 that didn't. It was off by 78 K (16%; +58 K) in 18 lowest reported temperatures of growth, against 47 K for guessing, and by 267 K (50%; +255 K) in 8 of decomposition, or 126 K (24%; +37 K) with graphite, against 86 K. Temperatures outside 50 to 650 °C count as those ends, and without graphite 9 of the 15 precursors didn't decompose below 650 °C. Most of the processes that grew the metal burn the ligands of Ru, Rh or Ir, and none confirms the model's growth from a chloride, or of a silicide or an aluminide. The model also missed our pass mark on published processes for Co, Cu, Ni, Pt, W and four nitrides, with no silicide or aluminide among them. They were listed beforehand, but the model was then changed after runs on closely related cycles, and a few weren't calculated. In rev-vdW-DF2 it grew the metal in 13 of 15 that did (7 if every adsorbate crowds every other, and 4 in RPBE), though two of those were only a Cu precursor's own decomposition. The count stayed at 13 until more of nitrogen's steps were added, which made it 14, but that came after these results had been seen, so the gain is no test. It grew the metal in just 2 of 12 more that had been set aside as poorer tests. It grew a conducting nitride in 2 of 10 that did, and only from 450 °C. Of 28 that gave an oxide, another nitride or nothing, it wrongly grew the conductor in 11 (4 with that crowding), and nothing in 14. With O₂ or O₃ as the only co-reactant, all 12 processes of Co, Cu, Ni and W really gave oxides, but it gave the metal in 7. It was off by a mean 122 K (23% of the absolute temperature; +89 K with its sign) in 11 lowest reported temperatures of growth, most of all on the nitrides, against 79 K for guessing their median. In 11 temperatures of decomposition, many only bounds and none on Cu or Ni, it was off by 264 K (51%; +264 K), or 135 K (26%; +84 K) with graphite, against 66 K. Those figures count as 650 °C the 2 that didn't grow below that, and the 7 that didn't decompose (1 with graphite)."], "members": [{"member": "Ru(0001)", "note": "No temperature can be given in RPBE. The precursor's carbon has no sink in the model's main runs, so any that stays shuts the face, and limits the growth by assumption. A lack of deposition by the precursor alone, or a window's upper end, is therefore no sign that it's stable. In the other limit, if its carbon can also become graphite with no barrier, which may be too easy, the precursor alone first goes on depositing at 250 °C in rev-vdW-DF2. Only bare C atoms and chains become graphite, so any other fragments can jam the face, and delay that by over 100 K.", "rev-vdW-DF2": 523.0, "r²SCAN+rVV10": 548.0, "optB88-vdW": 523.0}, {"member": "Ru(10-11)", "note": "No temperature can be given in RPBE. The precursor's carbon has no sink in the model's main runs, so any that stays shuts the face, and limits the growth by assumption. A lack of deposition by the precursor alone, or a window's upper end, is therefore no sign that it's stable. In the other limit, if its carbon can also become graphite with no barrier, which may be too easy, the precursor alone first goes on depositing at 300 °C in rev-vdW-DF2. Only bare C atoms and chains become graphite, so any other fragments can jam the face, and delay that by over 100 K.", "rev-vdW-DF2": 573.0, "r²SCAN+rVV10": 623.0, "optB88-vdW": 573.0}, {"member": "Ru(10-15)", "note": "In the model all sites are alike, and each fragment and top has the best place that was found, so on this face every site can act as the step's edge, and the terraces have no paths of their own. As the precursor lands, a ligand already lets go of much of its hold on the metal, so its binding includes that, and its first barriers aren't those of the whole molecule. Whether a search finds such a form is partly chance, and can make similar precursors' binding differ by over 2 eV. The precursor's carbon has no sink in the model's main runs, so any that stays shuts the face, and limits the growth by assumption. A lack of deposition by the precursor alone, or a window's upper end, is therefore no sign that it's stable. In the other limit, if its carbon can also become graphite with no barrier, which may be too easy, the precursor alone first goes on depositing at 275 °C in rev-vdW-DF2. Only bare C atoms and chains become graphite, so any other fragments can jam the face, and delay that by over 100 K.", "rev-vdW-DF2": 548.0, "r²SCAN+rVV10": 598.0, "optB88-vdW": 573.0, "RPBE": 548.0}], "agreement": {"margin": 25.0, "all methods but RPBE": {"on_each_member's_sign": {"agree": 3, "disagree": 0}, "on_each_pair's_order": {"agree": 1, "disagree": 0, "too_close_to_tell": 2}}, "all methods": {"on_each_member's_sign": {"agree": 3, "disagree": 0}, "on_each_pair's_order": {"agree": 1, "disagree": 0, "too_close_to_tell": 2}}, "r²SCAN+rVV10 against rev-vdW-DF2": {"on_each_member's_sign": {"agree": 3, "disagree": 0}, "on_each_pair's_order": {"agree": 1, "disagree": 0, "too_close_to_tell": 2}, "mean_difference": 41.7, "mean_absolute_difference_as_percent_of_the_mean_size": 7.6, "mean_absolute_difference_in_changes_between_members_as_percent_of_their_mean_size": 50.0}, "optB88-vdW against rev-vdW-DF2": {"on_each_member's_sign": {"agree": 3, "disagree": 0}, "on_each_pair's_order": {"agree": 1, "disagree": 0, "too_close_to_tell": 2}, "mean_difference": 8.33, "mean_absolute_difference_as_percent_of_the_mean_size": 1.5, "mean_absolute_difference_in_changes_between_members_as_percent_of_their_mean_size": 50.0}}}, {"quantity": "the width of the film's window of self-limited growth up to 400 °C, in K (25 for each temperature in it)", "methods_and_checks": ["Our own mean-field simulations of thermal ALD on one face of the film, every 25 °C from 50 to 650 °C, with rate constants from plane-wave DFT: rev-vdW-DF2's structures and vibrations, and each functional's single points. Doses are 10 Pa of the precursor for 2 s and 100 Pa of each co-reactant for 10 s. optB88-vdW is close kin to rev-vdW-DF2, and RPBE has no dispersion, which can give a molecule a false barrier to landing. The model has only the film's own surface and buries free carbon only where a quantity says so, so it can miss the decomposition that ends a real window. It assumes that by-products never return, so that an uphill cycle can run, that a dose of Si or B limits itself, and that just one layer of a compound film can react in a cycle, and mixes freely. It also assumes that H and a co-reactant's own species don't crowd the precursor's, though in DFT's layers they do. Many windows rest on that, so a note gives rev-vdW-DF2's value with shared crowding where it differs. Each cycle has its own list of steps, whose choice can change a carbon-bearing precursor's growth hundreds of times, and decide whether there is any. A full layer can jam, since a step's products need their whole size in it, which can give a false lack of growth. Growth can be very sensitive to those sizes: making one residue 7% smaller cut one cycle's a hundredfold, and giving fragments that differ only in H their own sizes, in place of one, moved some onsets by over 200 K, in several functionals alike. Growth counts as the film's where it's near its composition, the precursor doesn't go on depositing with its residues, and no one foreign solid stays favoured, with over one atom a nm² of its foreign elements on the face, through all the doses (in unlimited growth, the precursor's) of the last cycle, or of most of the last ones where they swing. One usually is after some dose, so a real film may be impure. Growth doesn't count as self-limited where a longer dose of the precursor, or of a co-reactant with Al or Zn, was found to raise the deposit steeply, to several layers. All four functionals put every checked deposition from a halide, a carbonyl or RuO4 too far uphill, by about half of its enthalpy's mean size, so a lack of growth, or etching, may be false even where they agree. This model missed our pass mark against published processes (70% of each outcome right, and temperatures within 50 K, better than guessing their median and 75% in order). So did an earlier version, whose cases guided its changes. It ran at its own doses, on flat faces, and is fitted to no case, but wasn't built blind to any. Growth counted, self-limited or not, at any temperature that the paper tried, unless one foreign solid stayed favoured. The figures are rev-vdW-DF2's. Its new cases are too few for a pass. Of 6 processes that grew the metal, it grew it in 3, but all of those are just old cases with one more dose. In 6 that grew an oxide or a nitride, it grew no metal, but nothing else either. For 7 precursors, its temperatures of decomposition were a mean 219 K from the published ones (42% of the absolute temperature; +162 K with its sign), or 120 K (23%; +40 K) if their carbon can become graphite, against 85 K for guessing their median. Many of the published ones are only upper bounds, and one is disputed. On the old cases, which are no test of the changes, it grew the metal in 19 of the 24 that did (RPBE in 4, and rev-vdW-DF2 in 2 if every adsorbate crowds every other), and wrongly in 3 of the 11 that didn't. It was off by 78 K (16%; +58 K) in 18 lowest reported temperatures of growth, against 47 K for guessing, and by 267 K (50%; +255 K) in 8 of decomposition, or 126 K (24%; +37 K) with graphite, against 86 K. Temperatures outside 50 to 650 °C count as those ends, and without graphite 9 of the 15 precursors didn't decompose below 650 °C. Most of the processes that grew the metal burn the ligands of Ru, Rh or Ir, and none confirms the model's growth from a chloride, or of a silicide or an aluminide. The model also missed our pass mark on published processes for Co, Cu, Ni, Pt, W and four nitrides, with no silicide or aluminide among them. They were listed beforehand, but the model was then changed after runs on closely related cycles, and a few weren't calculated. In rev-vdW-DF2 it grew the metal in 13 of 15 that did (7 if every adsorbate crowds every other, and 4 in RPBE), though two of those were only a Cu precursor's own decomposition. The count stayed at 13 until more of nitrogen's steps were added, which made it 14, but that came after these results had been seen, so the gain is no test. It grew the metal in just 2 of 12 more that had been set aside as poorer tests. It grew a conducting nitride in 2 of 10 that did, and only from 450 °C. Of 28 that gave an oxide, another nitride or nothing, it wrongly grew the conductor in 11 (4 with that crowding), and nothing in 14. With O₂ or O₃ as the only co-reactant, all 12 processes of Co, Cu, Ni and W really gave oxides, but it gave the metal in 7. It was off by a mean 122 K (23% of the absolute temperature; +89 K with its sign) in 11 lowest reported temperatures of growth, most of all on the nitrides, against 79 K for guessing their median. In 11 temperatures of decomposition, many only bounds and none on Cu or Ni, it was off by 264 K (51%; +264 K), or 135 K (26%; +84 K) with graphite, against 66 K. Those figures count as 650 °C the 2 that didn't grow below that, and the 7 that didn't decompose (1 with graphite)."], "members": [{"member": "Ru(0001)", "note": "The precursor's carbon has no sink in the model's main runs, so any that stays shuts the face, and limits the growth by assumption. A lack of deposition by the precursor alone, or a window's upper end, is therefore no sign that it's stable. In the other limit, if its carbon can also become graphite with no barrier, which may be too easy, the precursor alone first goes on depositing at 250 °C in rev-vdW-DF2. Only bare C atoms and chains become graphite, so any other fragments can jam the face, and delay that by over 100 K.", "rev-vdW-DF2": 0.0, "r²SCAN+rVV10": 0.0, "optB88-vdW": 0.0, "RPBE": 0.0}, {"member": "Ru(10-11)", "note": "The precursor's own deposition leaves 0 K of rev-vdW-DF2's window if its carbon can also become graphite with no barrier. At 400 °C rev-vdW-DF2 favours solid C after Ru(EtCp)(dmpd), by 0.47 eV an atom. The model keeps such atoms on top, for another dose to remove, so a real film may be less pure, or that solid. The precursor's carbon has no sink in the model's main runs, so any that stays shuts the face, and limits the growth by assumption. A lack of deposition by the precursor alone, or a window's upper end, is therefore no sign that it's stable. In the other limit, if its carbon can also become graphite with no barrier, which may be too easy, the precursor alone first goes on depositing at 300 °C in rev-vdW-DF2. Only bare C atoms and chains become graphite, so any other fragments can jam the face, and delay that by over 100 K.", "rev-vdW-DF2": 25.0, "r²SCAN+rVV10": 0.0, "optB88-vdW": 0.0, "RPBE": 0.0}, {"member": "Ru(10-15)", "note": "In the model all sites are alike, and each fragment and top has the best place that was found, so on this face every site can act as the step's edge, and the terraces have no paths of their own. As the precursor lands, a ligand already lets go of much of its hold on the metal, so its binding includes that, and its first barriers aren't those of the whole molecule. Whether a search finds such a form is partly chance, and can make similar precursors' binding differ by over 2 eV. The precursor's carbon has no sink in the model's main runs, so any that stays shuts the face, and limits the growth by assumption. A lack of deposition by the precursor alone, or a window's upper end, is therefore no sign that it's stable. In the other limit, if its carbon can also become graphite with no barrier, which may be too easy, the precursor alone first goes on depositing at 275 °C in rev-vdW-DF2. Only bare C atoms and chains become graphite, so any other fragments can jam the face, and delay that by over 100 K.", "rev-vdW-DF2": 0.0, "r²SCAN+rVV10": 0.0, "optB88-vdW": 0.0, "RPBE": 0.0}], "agreement": {"margin": 25.0, "all methods but RPBE": {"on_each_member's_sign": {"agree": 0, "disagree": 0, "too_close_to_tell": 3}, "on_each_pair's_order": {"agree": 0, "disagree": 0, "too_close_to_tell": 3}}, "all methods": {"on_each_member's_sign": {"agree": 0, "disagree": 0, "too_close_to_tell": 3}, "on_each_pair's_order": {"agree": 0, "disagree": 0, "too_close_to_tell": 3}}, "r²SCAN+rVV10 against rev-vdW-DF2": {"on_each_member's_sign": {"agree": 0, "disagree": 0, "too_close_to_tell": 3}, "on_each_pair's_order": {"agree": 0, "disagree": 0, "too_close_to_tell": 3}, "mean_difference": -8.33, "mean_absolute_difference_as_percent_of_the_mean_size": null, "mean_absolute_difference_in_changes_between_members_as_percent_of_their_mean_size": null}, "optB88-vdW against rev-vdW-DF2": {"on_each_member's_sign": {"agree": 0, "disagree": 0, "too_close_to_tell": 3}, "on_each_pair's_order": {"agree": 0, "disagree": 0, "too_close_to_tell": 3}, "mean_difference": -8.33, "mean_absolute_difference_as_percent_of_the_mean_size": null, "mean_absolute_difference_in_changes_between_members_as_percent_of_their_mean_size": null}, "RPBE against rev-vdW-DF2": {"on_each_member's_sign": {"agree": 0, "disagree": 0, "too_close_to_tell": 3}, "on_each_pair's_order": {"agree": 0, "disagree": 0, "too_close_to_tell": 3}, "mean_difference": -8.33, "mean_absolute_difference_as_percent_of_the_mean_size": null, "mean_absolute_difference_in_changes_between_members_as_percent_of_their_mean_size": null}}}]}